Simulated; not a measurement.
{"formula": "La3NiAl5", "space_group": "P-62m", "property": "orbital make-up of the electronic states", "method": {"name": "r²SCAN, with Löwdin's projections of the states", "program": "our DFT code", "known_error": "In our tests on 61 crystals, our DFT code and VASP agreed within 0.05 eV on a centre and 1 point on a share nine times in ten, but another choice of orbitals often changes a share by 10 to 60% of itself, and typically moves a centre by 0.1 eV, or by 0.3 for an early metal's d and 0.7 for a metal's p."}, "notes": ["Our DFT code projects the states on free atoms' orbitals, made orthogonal by Löwdin's method, and our own script averages over energy, so counts and shares are approximate.", "A shell's centre is the mean energy of the middle 80% of its filled states, over all its element's atoms, and its marks are the means around their 10% and 90% points. Its count includes its share of the bonds, so a formally empty shell has one too.", "Energies are from the Fermi level, and states are counted down to −12 eV, or −17 for La 5d and Al 3p. A shell may have gaps between its marks, so its centre is a mean and needn't be a level. Weight in a distant band can pull a mark far out, and the centre too.", "Densities of states are of both spins, and are converged to about 5%, except beside narrow peaks and in dips. Those at the Fermi level are averaged over about 0.1 eV, so beside a steep edge they take in its tail.", "The rest of the states lies in shells that aren't named, such as most elements' outer s, or in no orbital, as between the atoms. Most metals' empty p shells aren't projected on, so their neighbours' counts and shares take in part of that weight.", "The d shell of La is wide enough to take in part of the neighbours' states, so its weight in the filled states and at the Fermi level can be too high.", "The f shell of La is empty in the free atom, so its count is mixed in from other states, and its weight in the filled states and at the Fermi level depends much on the projection."], "values": {"filled_shells": {"La 5d": {"electrons_per_atom": 2.4, "centre_eV": -1.88, "lower_mark_eV": -5.2, "upper_mark_eV": -0.3}, "La 4f": {"electrons_per_atom": 0.1, "centre_eV": -1.4, "lower_mark_eV": -3.6, "upper_mark_eV": -0.2}, "Ni 3d": {"electrons_per_atom": 8.8, "centre_eV": -1.84, "lower_mark_eV": -2.4, "upper_mark_eV": -1.1}, "Al 3p": {"electrons_per_atom": 2.2, "centre_eV": -2.33, "lower_mark_eV": -7.3, "upper_mark_eV": -0.4}}, "states_at_the_fermi_level_per_eV_per_atom": 0.54, "mean_states_per_eV_per_atom_in_ranges_from_the_fermi_level": {"−1.5 to 0 eV": 0.78, "−0.3 to 0 eV": 0.72, "0 to 0.3 eV": 0.51, "0 to 1.5 eV": 0.51}, "shares_at_the_fermi_level_percent": {"La 5d": 42, "Al 3p": 39, "Ni 3d": 6, "La 4f": 4, "the rest": 10}, "states_at_the_fermi_level_per_eV_per_atom_of_its_element": {"La 5d": 0.68, "La 4f": 0.058, "Ni 3d": 0.29, "Al 3p": 0.37}}, "structure": {"cell": {"a": 7.246, "c": 4.539}, "sites": [["La", "3f", 0.3978, 0, 0], ["Ni", "1a", 0, 0, 0], ["Al", "2d", "1/3", "2/3", 0.5], ["Al", "3g", 0.7759, 0, 0.5]], "relaxed_in": "r²SCAN", "starting_structure": "a guess, made by putting other elements into a known structure and scaling its cell"}, "ground_state": {"method": "r²SCAN", "program": "our DFT code", "energy_above_hull_meV_per_atom": 95, "magnetic_order": "none"}, "notes_on_the_results": {"notes": ["Within 1.5 eV of the Fermi level the density of states, per eV and atom and averaged over about 0.1 eV, is highest (1.01) at −0.85 eV. It stays above half of that from −2.48 to +0.03 eV, which reaches beyond those 1.5 eV. Within 1.5 eV of the Fermi level it is lowest (0.44) at +1.10 eV."]}, "run_times": {"this_property": ["Our DFT code, r²SCAN single point with density of states (9 atoms, 288 k-points, 1,815-point k-mesh for the density of states): 27 s on 16 vCPUs (AMD EPYC)."]}}